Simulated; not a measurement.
{"title": "Ordered monolayers of R–NH₂ (R = dodecyl) on bare AlN(10-10)", "method": "Plane-wave PAW DFT in VASP 6.6.1, at 0 K with no vibrations. rev-vdW-DF2 relaxed the structures, and r²SCAN+rVV10, optB88-vdW and BEEF-vdW are single points on those. The three vdW-DFs use VASP's recommended PAW datasets at 500 eV, and r²SCAN+rVV10 harder ones at 600 eV. The single points have real-space projectors, a dipole correction and on a metal a finer mesh of k-points than the relaxations. Smearing is Gaussian, of 0.15 eV on a metal and otherwise 0.03, and energies are extrapolated to none. At each density, rigid molecules with extended chains were packed from random starts, the learned potential PET-MAD-S with D3 relaxed and varied the best of those, and DFT relaxed the lowest few. The free molecule is the lowest of up to four conformers, with its chain extended. A second search on the potential began from the lowest arrangements of the heads and their protons that it had found with ethyl tails. Where a layer seemed to lie too high it had a further start, which was built from a like layer with another tail or on a like face, or came from a longer search on the potential.", "known_errors": "This kind of calculation missed our marks against measured monolayers, each of which was compared at its measured density, or else at the one with the lowest energy per molecule. For 33 layers the change of work function was off by 0.5 to 0.6 eV (69 to 87%, by the functional), mostly too negative, which is about as poor as guessing one value. Only 8 of those were measured from a clean face, and there rev-vdW-DF2 was off by 0.4 eV (56%). The tilts of 22 were off by 23° (109%), mostly too large. The thicknesses of 13 were off by 18%, and the densities of 18 by 19%, both mostly too small. The energies are unchecked. A second, harder search of 55 random layers found a packing over 0.1 eV lower for 3 of them, by up to 0.3 eV (16%). It moved their changes of work function, which depend strongly on the packing, by about 0.14 eV (12%) on average, and by up to 1.6 eV. Finer k-points moved 16 layers' energies by at most 0.02 eV (0.3% on average). The layer is a perfect crystal with at most three molecules in its cell, on a flat face. So small a cell can space the heads unevenly, which overstates a layer's crowding. A real layer has disordered chains, domains and pinholes, and may rebuild the face, as thiolates do on Cu, Ag and Au by binding adatoms. The search started from the stated form of the head, with acidic protons free to move, so another form may be lower. No barrier to forming the layer, or to its falling apart, was calculated. The energies leave out the entropy that a gas loses on binding, and any solvent, so they don't by themselves say which density forms. ", "face": {"name": "bare AlN(10-10)", "made": "The slab was cut from the bulk crystal, with 4 bilayers and a bare, relaxed back. The lowest 2 are held. It keeps the lattice constants of r²SCAN+rVV10, and was relaxed again in each layer's own cell."}, "molecule": {"formula": "C₁₂H₂₇N", "smiles": "NCCCCCCCCCCCC", "R": "dodecyl"}, "equation": "R–NH₂ → RNH₂*", "notation": "* marks what is on the face, and a negative energy is downhill from the clean face and the gas. A tilt is from the face's normal, and the thickness runs from the clean face's highest atom to each molecule's highest, both other than H, and is averaged over the cell's molecules. The change of work function is that of the vacuum level over the face, against that under the slab. It leaves out band bending.", "layers": [{"molecules_per_nm²": 4.32, "area_per_molecule_Å²": 23.2, "molecules_in_the_cell": 2, "k_points": "2×4", "energy_of_the_equation_per_molecule_eV": {"rev-vdW-DF2": -3.29, "r²SCAN+rVV10": -3.46, "optB88-vdW": -3.77, "BEEF-vdW": -2.86}, "energy_per_area_in_rev-vdW-DF2_eV_per_nm²": -14.2, "tilt_of_each_tail_degrees": [43, 39], "thickness_Å": 13.3, "gauche_bonds_within_the_cell's_tails": 0, "each_molecule's_bonds_to_the_face_Å": ["N–Al 1.85", "N–Al 1.85"], "packings_relaxed_with_the_potential": 240, "DFT's_other_packings_above_it_eV_per_molecule": [0.0], "doubts": ["Some of these results are doubtful; see the notes after them."], "notes_on_the_results": {"doubts": ["Protons moved as it relaxed. In each cell the molecules have given 2 to the face, where by the equation they give none. The values are of the relaxed structure."]}}, {"molecules_per_nm²": 3.24, "area_per_molecule_Å²": 30.9, "molecules_in_the_cell": 1, "k_points": "3×4", "energy_of_the_equation_per_molecule_eV": {"rev-vdW-DF2": -3.42, "r²SCAN+rVV10": -3.56, "optB88-vdW": -3.88, "BEEF-vdW": -3.08}, "energy_per_area_in_rev-vdW-DF2_eV_per_nm²": -11.1, "tilt_of_each_tail_degrees": [54], "thickness_Å": 10.7, "gauche_bonds_within_the_cell's_tails": 0, "each_molecule's_bonds_to_the_face_Å": ["N–Al 1.83"], "packings_relaxed_with_the_potential": 239, "DFT's_other_packings_above_it_eV_per_molecule": [0.03, 0.06, 0.11], "doubts": ["Some of these results are doubtful; see the notes after them."], "notes_on_the_results": {"doubts": ["Protons moved as it relaxed. In each cell the molecules have given 1 to the face, where by the equation they give none. The values are of the relaxed structure."]}}, {"molecules_per_nm²": 2.59, "area_per_molecule_Å²": 38.6, "molecules_in_the_cell": 2, "k_points": "2×2", "energy_of_the_equation_per_molecule_eV": {"rev-vdW-DF2": -3.43, "r²SCAN+rVV10": -3.55, "optB88-vdW": -3.86, "BEEF-vdW": -3.09}, "energy_per_area_in_rev-vdW-DF2_eV_per_nm²": -8.9, "tilt_of_each_tail_degrees": [63, 63], "thickness_Å": 9.0, "gauche_bonds_within_the_cell's_tails": 0, "each_molecule's_bonds_to_the_face_Å": ["N–Al 2.05, N–Al 2.08", "N–Al 1.85"], "packings_relaxed_with_the_potential": 236, "DFT's_other_packings_above_it_eV_per_molecule": [0.22], "doubts": ["Some of these results are doubtful; see the notes after them."], "notes_on_the_results": {"doubts": ["Protons moved as it relaxed. In each cell the molecules have given 2 to the face, where by the equation they give none. The values are of the relaxed structure."]}}], "between_the_densities": {"molecules_per_nm²_with_the_lowest_energy_per_molecule": {"rev-vdW-DF2": 2.59, "r²SCAN+rVV10": 3.24, "optB88-vdW": 3.24, "BEEF-vdW": 2.59}, "one_density_is_within_0.05_eV_of_the_lowest_in_every_method": true, "energy_of_each_added_molecule_eV": {"from 2.59 to 3.24 per nm²": {"rev-vdW-DF2": -3.4, "r²SCAN+rVV10": -3.6, "optB88-vdW": -4.0, "BEEF-vdW": -3.0}, "from 3.24 to 4.32 per nm²": {"rev-vdW-DF2": -2.9, "r²SCAN+rVV10": -3.1, "optB88-vdW": -3.4, "BEEF-vdW": -2.2}}, "note": "An added molecule's energy is a small difference between two layers, which magnifies their errors several times."}, "structure_of_one_layer": {"molecules_per_nm²": 4.32, "cell_Å": [[8.213, 4.386, 0.0], [-2.343, 4.386, 0.0], [0.0, 0.0, 48.0]], "atoms_Å": ["Al 4.04 2.31 1.20 held", "N 3.22 3.86 1.00 held", "Al 4.31 5.10 1.76 held", "N 3.42 6.78 1.84 held", "Al 5.47 2.94 3.68 held", "N 4.58 4.61 3.64 held", "Al 5.67 5.85 4.51 held", "N 4.78 7.53 4.53 held", "Al 6.84 3.66 6.35", "N 5.94 5.34 6.33", "Al -1.17 2.21 7.20", "N -2.06 3.88 7.22", "Al -2.38 4.37 9.04", "N -0.89 1.67 8.99", "Al 0.14 2.89 10.00", "N -0.69 4.59 9.89", "Al 6.78 3.77 1.20 held", "N 5.96 5.32 1.00 held", "Al -1.16 2.18 1.76 held", "N -2.06 3.85 1.84 held", "Al -0.01 0.02 3.68 held", "N -0.90 1.68 3.64 held", "Al 0.20 2.93 4.51 held", "N -0.70 4.60 4.53 held", "Al 1.37 0.75 6.34", "N 0.48 2.42 6.33", "Al 1.56 3.66 7.28", "N 0.67 5.34 7.26", "Al 0.39 5.88 9.04", "N 1.82 3.15 9.11", "Al 2.95 4.38 10.02", "N 2.05 6.05 9.90", "Al 1.31 0.85 1.20 held", "N 0.48 2.39 1.00 held", "Al 1.58 3.64 1.76 held", "N 0.68 5.31 1.84 held", "Al 2.73 1.48 3.68 held", "N 1.84 3.15 3.64 held", "Al 2.93 4.39 4.51 held", "N 2.04 6.07 4.53 held", "Al 4.10 2.20 6.35", "N 3.19 3.88 6.34", "Al 4.29 5.13 7.23", "N 3.40 6.80 7.24", "Al 3.17 7.35 9.07", "N 4.57 4.61 9.05", "Al 5.64 5.97 9.74", "N 4.79 7.54 9.91", "N 3.43 3.89 11.73", "C 4.42 4.63 12.50", "C 3.85 5.48 13.63", "C 4.87 6.41 14.30", "C 4.28 7.12 15.52", "C 5.23 8.13 16.18", "C 4.60 8.82 17.38", "C 5.51 9.86 18.05", "C 4.87 10.54 19.26", "C 5.77 11.57 19.93", "C 5.12 12.25 21.14", "C 6.03 13.28 21.81", "C 5.37 13.97 23.01", "H 2.77 3.42 12.36", "H 4.21 2.09 10.83", "H 5.22 3.97 12.90", "H 4.97 5.33 11.82", "H 3.01 6.08 13.23", "H 3.42 4.80 14.39", "H 5.76 5.82 14.60", "H 5.22 7.15 13.56", "H 3.35 7.64 15.22", "H 3.98 6.36 16.27", "H 5.53 8.89 15.43", "H 6.16 7.61 16.49", "H 4.31 8.06 18.13", "H 3.65 9.31 17.07", "H 6.45 9.37 18.36", "H 5.80 10.62 17.30", "H 4.58 9.76 20.00", "H 3.92 11.02 18.94", "H 6.71 11.08 20.25", "H 6.06 12.34 19.19", "H 4.83 11.48 21.88", "H 4.18 12.74 20.82", "H 6.97 12.78 22.13", "H 6.33 14.04 21.07", "H 5.11 13.23 23.79", "H 6.04 14.72 23.46", "H 4.44 14.47 22.71", "N -2.45 6.55 11.68", "C -2.05 6.92 13.03", "C -2.30 8.38 13.42", "C -1.82 8.62 14.85", "C -1.97 10.04 15.38", "C -1.41 10.21 16.79", "C -1.57 11.62 17.36", "C -1.02 11.75 18.78", "C -1.18 13.14 19.39", "C -0.64 13.23 20.81", "C -0.81 14.61 21.45", "C -0.25 14.70 22.87", "C -0.46 16.07 23.51", "H -2.67 5.55 11.66", "H -0.90 4.91 10.85", "H -2.60 6.29 13.76", "H -0.98 6.70 13.22", "H -1.75 9.05 12.73", "H -3.37 8.61 13.31", "H -2.37 7.93 15.53", "H -0.76 8.32 14.93", "H -1.45 10.74 14.70", "H -3.03 10.33 15.37", "H -0.34 9.92 16.80", "H -1.92 9.49 17.47", "H -2.63 11.90 17.35", "H -1.05 12.34 16.69", "H -1.53 11.01 19.43", "H 0.05 11.46 18.79", "H -2.25 13.42 19.38", "H -0.67 13.88 18.75", "H -1.15 12.48 21.45", "H 0.43 12.96 20.82", "H -1.89 14.88 21.46", "H -0.32 15.37 20.81", "H -0.73 13.92 23.49", "H 0.82 14.45 22.85", "H -1.53 16.32 23.59", "H -0.03 16.12 24.52", "H 0.02 16.86 22.90"]}, "run_times": ["rev-vdW-DF2 relaxation of a molecule in VASP, with the learned potential PET-MAD-S choosing the steps, 2 runs (40 atoms): 335 to 375 s each on 32 vCPUs (AMD EPYC).", "single points of a molecule in VASP, in rev-vdW-DF2, optB88-vdW, BEEF-vdW (40 atoms): 439 s on 32 vCPUs (AMD EPYC).", "single points of a molecule in VASP, in r²SCAN+rVV10 (40 atoms): 391 s on 32 vCPUs (AMD EPYC).", "search over packings with the learned potential PET-MAD-S and D3, 12 runs (68 to 160 atoms): 303 to 1,239 s each on 32 vCPUs (AMD EPYC, Intel Xeon).", "rev-vdW-DF2 relaxation in VASP, with the learned potential PET-MAD-S choosing the steps, 10 runs (72 to 160 atoms): 218 to 1,150 s each on 32 vCPUs (AMD EPYC).", "rev-vdW-DF2 relaxation in VASP, with the learned potential PET-MAD-S choosing the steps, 4 runs (32 to 48 atoms): 302 to 692 s each on 16 vCPUs (AMD EPYC, Intel Xeon).", "single points in VASP, in rev-vdW-DF2, optB88-vdW, BEEF-vdW, 4 runs (72 to 160 atoms): 284 to 1,172 s each on 32 vCPUs (AMD EPYC, Intel Xeon).", "single points in VASP, in r²SCAN+rVV10, 6 runs (32 to 160 atoms): 447 to 1,390 s each on 32 vCPUs (AMD EPYC, Intel Xeon).", "single points in VASP, in rev-vdW-DF2, with spin, 3 runs (72 to 160 atoms): 326 to 861 s each on 32 vCPUs (AMD EPYC, Intel Xeon).", "single points in VASP, in rev-vdW-DF2, optB88-vdW, BEEF-vdW, 2 runs (32 to 48 atoms): 506 to 915 s each on 16 vCPUs (AMD EPYC).", "search over packings with the learned potential PET-MAD-S and D3, 6 runs (42 to 72 atoms): 152 to 694 s each on 16 vCPUs (AMD EPYC, Intel Xeon)."]}